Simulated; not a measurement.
{"property": "segregation of a dopant, solute or vacancy to a planar fault", "host": "GaAs", "host_structure": "zinc-blende", "fault": "extrinsic stacking fault on (1 1 1)", "guest": "As on a site of Ga, neutral", "series": ["Guests on sites of Ga at the extrinsic stacking fault on (1 1 1) in zinc-blende GaAs"], "definition": "A segregation energy is that of the cell with the guest at a site, less that with it at the reference, 11.1 Å from the fault's middle. A negative one means that the fault binds the guest. The record is for this charge alone, which needn't be the stable one.", "method": "r²SCAN in VASP 6.6.1, with plane waves and PAW, in a fixed periodic cell of 168 sites, in which the faults lie 23 Å apart and the guest 13.9 Å from its images. The learned potential PET-MAD, which knows no charge, relaxed 24 starts, with the guest or its neighbours pushed off each site. r²SCAN relaxed every atom, from each ideal site, and from six pushes of the guest or a neighbour, shaken and without symmetry. It took the PAW files Ga and As, and our own optimiser moved the atoms. Any Bader charges are critic2's, on VASP's grid, and any moments are within the PAW spheres. The plane waves had a cutoff of 350 eV, with Gaussian smearing of 0.01 eV, and energies are taken to zero width. The k-mesh was 2×2×1, shifted off Γ. Each final structure was run with and without spin, unless it had closed shells and a gap of over 0.4 eV, and the lower state kept. HSE06 and PBEsol repeated the main sites as single points on r²SCAN's structures, at 350 and 350 eV. The structures were scaled by 1.002 for PBEsol, which brings the pure host to that functional's own volume. HSE06 began from r²SCAN's spin, at the one k-point (¼, ¼, ¼) and with a coarser grid for the orbitals, and its energies add r²SCAN's change from those to its own mesh and grid. There is no spin–orbit coupling, and no vibration or temperature. Neighbours are listed out to 3.00 Å, or to 1.22 times the nearest one's distance if that is more. The clean fault's and the perfect crystal's values are from smaller cells, with their own meshes and cutoffs.", "known_errors": "No segregation energy has been checked against a measurement. Wider or longer cells moved ten guests' energies by 0.003 eV (3%) on average, and at most by 0.019. A search with about three times the starts, and harder shakes, changed one of 32 cases drawn at random by over 0.01 eV: an interstitial H, by 0.08. None of those guests had a lone pair. Any checks and tests that are quoted were made in another program, our DFT code, on like cells. On 33 cases in semiconductors, the two programs' segregation energies differed on average by 0.005 eV (2%) in r²SCAN and 0.004 (2%) in HSE06, and at most by 0.04 of 1.5 eV.", "segregation_energy_on_the_site_nearest_the_fault's_middle_eV": {"r2SCAN": -0.114, "HSE06": -0.111, "PBEsol": -0.111}, "agreement": "The methods agree on the sign. They span 0.003, or 3% of their mean size.", "lowest_site_near_the_fault": {"height_ang": 5.34, "segregation_energy_eV": {"r2SCAN": -0.115, "HSE06": -0.108, "PBEsol": -0.111}}, "sites": [{"height_ang": -1.23, "segregation_energy_eV": {"r2SCAN": -0.114, "HSE06": -0.111, "PBEsol": -0.111}, "r2SCAN": {"without_the_guest": {"stacking": "cubic", "neighbours_ang": "4 As at 2.456"}, "neighbours_ang": "1 As at 2.584, 3 As at 2.609", "move_off_the_site_ang": 0.03, "bader_charge_e": 0.2, "gap_on_a_mesh_that_misses_the_band_edges_eV": 0.97}}, {"height_ang": 2.05, "segregation_energy_eV": {"r2SCAN": -0.062, "HSE06": -0.057, "PBEsol": -0.062}, "r2SCAN": {"without_the_guest": {"stacking": "hexagonal", "neighbours_ang": "3 As at 2.458, 1 As at 2.470"}, "neighbours_ang": "2 As at 2.591, 1 As at 2.598, 1 As at 2.639", "move_off_the_site_ang": 0.01, "bader_charge_e": 0.2, "gap_on_a_mesh_that_misses_the_band_edges_eV": 0.93}}, {"height_ang": -4.52, "segregation_energy_eV": {"r2SCAN": -0.064}, "r2SCAN": {"without_the_guest": {"stacking": "hexagonal", "neighbours_ang": "3 As at 2.458, 1 As at 2.469"}, "neighbours_ang": "2 As at 2.594, 1 As at 2.597, 1 As at 2.635", "move_off_the_site_ang": 0.01, "bader_charge_e": 0.2, "gap_on_a_mesh_that_misses_the_band_edges_eV": 0.93}}, {"height_ang": 5.34, "segregation_energy_eV": {"r2SCAN": -0.115, "HSE06": -0.108, "PBEsol": -0.111}, "r2SCAN": {"without_the_guest": {"stacking": "cubic", "neighbours_ang": "4 As at 2.457"}, "neighbours_ang": "1 As at 2.591, 2 As at 2.607, 1 As at 2.610", "move_off_the_site_ang": 0.03, "bader_charge_e": 0.2, "gap_on_a_mesh_that_misses_the_band_edges_eV": 0.97}}, {"height_ang": 8.61, "segregation_energy_eV": {"r2SCAN": -0.009}, "r2SCAN": {"without_the_guest": {"stacking": "cubic", "neighbours_ang": "4 As at 2.456"}, "neighbours_ang": "3 As at 2.597, 1 As at 2.611", "move_off_the_site_ang": 0.01, "bader_charge_e": 0.2, "gap_on_a_mesh_that_misses_the_band_edges_eV": 0.92}}, {"height_ang": -11.07, "role": "the reference", "stands_at_eV": 0.0, "r2SCAN": {"without_the_guest": {"stacking": "cubic", "neighbours_ang": "4 As at 2.456"}, "neighbours_ang": "3 As at 2.598, 1 As at 2.612", "move_off_the_site_ang": 0.0, "bader_charge_e": 0.2, "gap_on_a_mesh_that_misses_the_band_edges_eV": 0.91}}], "change_in_the_fault's_energy_for_each_percent_of_those_sites_mJ_per_m2": {"about": "It's an estimate for dilute guests spread at random, with no segregation. One part sums the energies on the 4 atomic planes of Ga nearest the fault, and is uncertain by about 0.4, from the reference alone. The other is from the fault's own stress, as each per cent changes the lattice by +0.081%, taken as alike along all axes.", "r2SCAN": -3.6, "its_parts": {"from_the_sites": -4.1, "from_the_lattice": 0.5}}, "relaxation_volume_at_the_reference_from_the_cell's_pressure_r2SCAN_ang3": 11.1, "clean_fault_r2SCAN": {"energy_mJ_per_m2": 49.5, "expansion_along_the_normal_ang": 0.04, "volume_for_each_site_ang3": 22.85}, "perfect_crystal_r2SCAN": {"space_group": "F-43m (216)", "unstrained_cell_to_which_the_indices_refer": {"a_ang": 5.672, "b_ang": 5.672, "c_ang": 5.672, "alpha": 90.0, "beta": 90.0, "gamma": 90.0}, "bulk_modulus_at_fixed_shape_and_sites_GPa": 74, "unstrained_gap_on_its_own_denser_mesh_eV": 0.98}, "structures_r2SCAN": {"about": "The atoms are those nearest the guest, in Å from it, with z along the fault's normal.", "cell_ang": [[12.032, -6.947, 0.0], [0.0, 13.893, 0.0], [0.0, 0.0, 22.962]], "at_a_height_of_-1.23_ang": ["As 0.000 0.000 0.000", "As -0.002 0.001 2.584", "As -2.136 -1.231 -0.846", "As -0.002 2.467 -0.846", "As 2.139 -1.235 -0.847", "Ga -2.029 -1.171 -3.294", "Ga 0.000 2.344 -3.293", "Ga 2.032 -1.173 -3.294", "Ga -2.020 -3.506 0.030", "Ga 2.027 3.504 0.030", "Ga -4.048 0.006 0.030", "Ga 4.049 0.004 0.030", "Ga 2.022 -3.509 0.030", "Ga -2.029 3.504 0.030", "Ga 2.024 1.169 3.322", "Ga 0.000 -2.337 3.323", "As 0.001 0.000 -4.064", "Ga -2.025 1.170 3.325"], "at_the_reference": ["As 0.000 0.000 0.000", "As -2.117 1.221 -0.876", "As -0.002 -2.445 -0.878", "As 2.117 1.224 -0.880", "As -0.006 0.003 2.612", "Ga 4.040 -0.002 -0.002", "Ga 2.021 -3.498 -0.002", "Ga 2.017 3.502 -0.002", "Ga -4.042 -0.004 -0.001", "Ga -2.018 3.502 -0.001", "Ga -2.026 -3.499 -0.001", "Ga 2.022 -1.168 3.303", "Ga -0.004 2.343 3.305", "Ga -2.031 -1.168 3.305", "Ga -2.019 1.165 -3.318", "Ga 0.001 -2.335 -3.319", "Ga 2.023 1.167 -3.320"]}, "run_times": ["r²SCAN relaxation of the perfect crystal, in VASP (2 atoms): 119 s on 16 vCPUs (AMD EPYC).", "r²SCAN relaxation of a fault, with single points of it and of the perfect crystal, in VASP (14 atoms): 444 s on 32 vCPUs (AMD EPYC).", "a search of a guest's sites and forms on the learned potential PET-MAD (168 atoms): 53 s on 16 vCPUs (Intel Xeon).", "r²SCAN runs of the wide cell without a guest, in VASP, 2 runs (168 atoms): 419 to 2,397 s each on 32 vCPUs (AMD EPYC).", "r²SCAN relaxation and single point of a guest at one site, in VASP, 42 runs (168 atoms): 1,143 to 8,916 s each on 32 vCPUs (AMD EPYC, Intel Xeon).", "HSE06 single points on r²SCAN's structures, in VASP, 4 runs (168 atoms): 1,778 to 2,882 s each on 32 vCPUs (AMD EPYC).", "PBEsol search for the perfect crystal's volume, in VASP (2 atoms): 22 s on 16 vCPUs (Intel Xeon).", "PBEsol single points on r²SCAN's structures, in VASP, 4 runs (168 atoms): 169 to 198 s each on 32 vCPUs (AMD EPYC)."]}